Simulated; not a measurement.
{"property": "nucleation of a metal on a surface: a small cluster, flat against heaped", "metal": "Mn", "atoms": 3, "substrate": "Rh(111)", "series": ["Mn clusters on Rh(111), by the number of atoms", "Clusters of 3 atoms on Rh(111), by the metal", "Clusters of 3 Mn atoms, by the substrate"], "slab": "The slab was cut from the bulk crystal, and its lowest 32 atoms are held. Its cell has 64 atoms.", "method": "Plane-wave PAW DFT, with a dipole correction, a 3×3 k-mesh and 0.15 eV of Gaussian smearing, from which the energies are extrapolated to none. PBEsol (cutoff 420 eV) chose the structures. r²SCAN+rVV10 (510 eV) and RPBE (420 eV) relaxed those again wherever they give a value, with no wider search. Each of these has its own lattice constant. In the DFT code each final energy had a search for lower electronic states with collinear spins, which doesn't try every magnetic order. There is no spin–orbit, zero-point or thermal term, and no vibrations were calculated. The free atom is in each method's lowest state, which needn't be the real atom's.", "search": "The learned potentials PET-MAD-S v1.6.0 and PET-OMat-S v1.0.0 (with D3) relaxed 200 random, grown and altered starts, and any that split or came within 4.3 Å of its periodic image was dropped. PBEsol at 420 eV on a 2×2 k-mesh shifted off Γ began to relax 9 of their low structures, and went on with 5, of which 1 had the full settings. A potential also chose some of the relaxations' steps, but every structure here ends on DFT's own forces (at most 0.06 eV/Å, or 0.08 in the other relaxed methods).", "definitions": "A cluster is heaped if an atom sits on top of others, or stands over 1.2 Å above one and clearly further from the slab, so an upright one counts. Any other is called flat, and can be tilted, puckered or even three-dimensional. Either may be a saddle. One under which a bond of the slab has parted counts apart, as reacted. Reactions, alloying and defects weren't searched for. But for their difference, the energies are of the lower of flat and heaped, and a positive binding is a gain.", "known_errors": "This method missed our own marks against measurements. In r²SCAN+rVV10, dimers' binding on metals had a median error of 47% (0.09 eV; always guessing the measured median gives 34%), too strong in 6 of 14, with the right sign in 10 of 11 changes over 0.1 eV. Lone atoms' binding, nearly all on metals, had a median error of 26% (0.53 eV; always guessing the measured median gives 15%), too strong in 21 of 26, with the right sign in 48 of 62 changes over 0.1 eV. Whether the flat cluster of six is the lower gave the observed wetting in 50 of 59 pairs, and wrongly said 'wets' in 9 and 'does not wet' in 0, while guessing that metals alone are wetted gets 50. No nitride, silica or passivated face was among these. A search of twice the effort from another seed, on 25 random pairs of this sort, ended over 0.1 eV lower for 8 of 129 structures and as much higher for 1 (by at most 1.2 eV, or 11% of that one's binding against free atoms). It found 6 forms that the first hadn't, and missed 3. With a denser mesh (and a metal one layer thicker) or a wider sheet, the binding per atom of 12 clusters of four against free atoms moved by at most 0.09 eV (2%). Heaped less flat moved by at most 0.11 eV (10% of its mean size), but for one case whose new search missed the lowest heap, by 2.0 eV.", "doubts": ["Some of these results are doubtful; see the notes after them."], "energies_eV": {"binding per atom, against lone adatoms": {"PBEsol": 0.17, "r²SCAN+rVV10": 0.1, "RPBE": 0.14}, "binding of the last atom, against a lone adatom": {"PBEsol": 0.38, "r²SCAN+rVV10": 0.29, "RPBE": 0.31}, "binding per atom, against free atoms": {"PBEsol": 4.16, "r²SCAN+rVV10": 3.82, "RPBE": 3.2}}, "agreement_on_the_sign": {"binding per atom, against lone adatoms": "all 3 methods agree"}, "forms_not_found": {"heaped": "Of the heaped structures that PBEsol followed, 1 became flat."}, "structures_in_PBEsol": {"surface_cell_ang": [[10.69, 0.0], [5.35, 9.26]], "flat": {"shape": "planar", "raised_atoms": 0, "distances_between_neighbours_ang": [2.67, 2.68, 2.82], "each_atom's_nearest_in_the_slab_ang": ["Rh 2.45, Rh 2.47, Rh 2.49", "Rh 2.46, Rh 2.47, Rh 2.49", "Rh 2.45, Rh 2.45, Rh 2.50"], "heights_over_the_clean_slab's_highest_atom_but_H_ang": [1.94, 1.94, 1.93], "largest_move_of_a_slab_atom_but_H_ang": 0.08, "bader_charge_e": 1.45, "atoms'_Hirshfeld_moments_muB": [4.0, 4.0, -3.8], "moment_of_the_cell_muB": 4.2, "work_function_eV": 4.18, "binding_within_the_cluster_lifted_off_and_frozen_eV": 2.61, "binding_of_that_frozen_cluster_to_the_slab_eV": 9.85, "distance_to_its_periodic_image_ang": 7.9, "atoms_from_its_middle_ang": ["Mn -1.41 0.76 0.00", "Mn 1.41 0.75 0.00", "Mn 0.00 -1.51 -0.01"], "nearest_slab_atoms_ang": ["Rh 1.39 -0.82 -1.90", "Rh -1.39 -0.82 -1.90", "Rh -2.73 1.56 -1.91", "Rh 2.73 1.56 -1.91", "Rh 0.00 1.58 -1.87", "Rh 0.00 -3.15 -1.90"]}}, "lone_adatom": {"binding_against_the_free_atom_eV": {"PBEsol": 3.98, "r²SCAN+rVV10": 3.72, "RPBE": 3.06}, "in_PBEsol": {"each_atom's_nearest_in_the_slab_ang": ["Rh 2.44, Rh 2.44, Rh 2.45"], "heights_over_the_clean_slab's_highest_atom_but_H_ang": [1.87], "largest_move_of_a_slab_atom_but_H_ang": 0.06, "bader_charge_e": 0.63, "atoms'_Hirshfeld_moments_muB": [4.2], "moment_of_the_cell_muB": 4.0, "work_function_eV": 4.63}}, "free_atom's_unpaired_electrons": {"PBEsol": 5.0, "r²SCAN+rVV10": 5.0, "RPBE": 5.0}, "clean_slab_in_PBEsol": {"work_function_eV": 5.29}, "other_runs": "Those of the lone adatom, the clean slab and the other references are in this pair's record of two atoms, and each smaller cluster's in its own.", "notes_on_the_results": {"doubts": ["The clean slab is magnetic in r²SCAN+rVV10, which may be an artefact, and the energies there include whatever of that magnetism the metal quenches."]}, "run_times": ["search for a cluster's structures on the learned potential PET-MAD-S v1.6.0 (67 atoms): 423 s on 8 vCPUs (AMD EPYC).", "search for a cluster's structures on the learned potential PET-OMat-S v1.0.0 (67 atoms): 234 s on 8 vCPUs (AMD EPYC).", "PBEsol points of a first look at a cluster (first steps chosen on PET-MAD-S v1.6.0, corrected to them), in the DFT code, 5 runs (67 atoms): 22 to 26 s each on one H100.", "PBEsol points of a first look at a cluster (first steps chosen on PET-OMat-S v1.0.0, corrected to them), in the DFT code, 4 runs (67 atoms): 19 to 31 s each on one H100.", "PBEsol points that relax a cluster (first steps chosen on PET-MAD-S v1.6.0, corrected to them), in the DFT code (67 atoms): 28 s on one H100.", "PBEsol points that relax a cluster (first steps chosen on PET-OMat-S v1.0.0, corrected to them), in the DFT code (67 atoms): 65 s on one H100.", "PBEsol points that relax a cluster, with the search for lower states (first steps chosen on PET-MAD-S v1.6.0, corrected to them), in the DFT code (67 atoms): 44 s on one H100.", "r²SCAN+rVV10 points that relax a cluster, with the search for lower states (first steps chosen on PET-MAD-S v1.6.0, corrected to them), in the DFT code (67 atoms): 58 s on one H100.", "RPBE points that relax a cluster, with the search for lower states (first steps chosen on PET-MAD-S v1.6.0, corrected to them), in the DFT code (67 atoms): 46 s on one H100.", "PBEsol single points of a cluster lifted off its slab, with the search for lower states, in the DFT code (3 atoms): 16 s on one H100."]}